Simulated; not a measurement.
{"title": "Diffusion of B through β-W, as an interstitial", "series": ["B in elemental metals, between the sites", "Light impurities in β-W, between the sites"], "method": "Plane-wave PAW DFT in VASP 6.6.1, in a neutral periodic cell of the ideal crystal, of fixed size, with no spin–orbit coupling. The supercells have no spin, though PBEsol tested the guest's main structures for a moment. The learned potentials PET-OMat-S 1.0 and PET-MAD-S 1.6 proposed structures and shaped the optimiser's steps, and give none of the values. r²SCAN relaxed them with quicker settings: a coarse 2×2×2 k-mesh, a smearing of 0.2 eV, a cutoff of 400 eV, and softer PAW datasets, some with fewer semicore shells. Those also gave the guest's force constants, by central differences with the host held still. Its final energies are single points at 500 eV, with the recommended or harder datasets, on a 4×4×4 mesh in the coarse mesh's density (Harris's energy), extrapolated from a smearing of 0.1 eV to none. For those each structure was given any symmetry that it had within 0.1 Å, and stretched to those datasets' lattice, which was relaxed at 800 eV. r²SCAN+rVV10, PBEsol and RPBE gave single points at those structures on the coarse mesh, stretched to each one's own lattice (for r²SCAN+rVV10 only to first order, by the pressure), and take r²SCAN's correction for the mesh and its force constants. Each relaxed its own gases and elements.", "search": "Between them the potentials found 5 forms and tried 47 paths. r²SCAN's runs on those that could matter numbered 5 for single points, 1 for relaxations and 1 for searches for saddles. Each new saddle that converged was followed down to its ends. Twenty random cases were searched again, harder and from another seed but with the same potentials. They gave no path that was over 0.02 eV (1%) lower. The guest may push out a host atom that stays near, but the crystal has no other defect. In a real film, grain boundaries are often much faster than the lattice.", "definitions": "A migration barrier is the highest saddle of the lowest path found on which the guest can travel without end in those directions, over its lowest form. Directions are on the conventional cell's three axes. The diffusivity is a lone interstitial's, from harmonic transition-state theory for each hop found, summed over the crystal's network of them. It counts only the guest's own vibrations, and leaves out the host's, tunnelling, recrossing, expansion, melting and changes of phase. The theory fails where a barrier is under a few kT, and an error of 0.1 eV is 0.75 decades at 400 °C. The activation energy and D₀ are those of the tangent to ln D against 1/kT. The permeability is the interstitials' steady flux times a film's thickness, with 1 bar of each named gas on one side and no guest on the other. It assumes a dilute solution, surfaces in equilibrium with the gases, and that no compound of the guest forms, so under a reactive gas it's only a coefficient, to be scaled down to the guest's real activity. A relaxation volume is the defect's swelling of the crystal at a fixed shape: the rise in the cell's pressure times its volume, over the bulk modulus for an even scaling of the perfect crystal. A free crystal's can differ much where the crystal is anisotropic or its atoms shift under pressure, and a small one even in sign. The strain energy is roughly what the even swelling would release, and hasn't been taken off.", "known_errors": "The main method was set against measurements of B, C, N or O in metals, few of which are the metals of chips: 17 activation energies were off by 11% on average (0.16 eV, at worst 0.59, and 8 too high), and their changes between hosts by 43%, with the right sign in 26 of the 27 large ones; 14 diffusivities were off by 1.3 decades on average (at worst 2.8, and 2 too high). That missed our marks for the diffusivities. Any other quantity here is unchecked. In tests, a still finer mesh moved barriers by up to 0.04 eV (3%) in eight cases, harder datasets at 600 eV by up to 0.01 eV (1%) in six, and a self-consistent density by as much in five. The fine mesh's own correction can be 0.2 eV (about 10%), so the path that the coarse one chose may not be quite the lowest. The cell's size wasn't tested. Relaxation volumes come from the coarse mesh, and were up to 12% off for five interstitials, and probably about 20% for copper's vacancy, though one doubtful test gave 50%. A hop that seemed to lie well under the highest had only one single point, which can miss its top.", "host": {"name": "β-W", "structure": "A15 (the β phase)", "space_group": "Pm-3n (223)", "r²SCAN lattice constants, Å": [5.061, 5.061, 5.061], "r²SCAN bulk modulus, under a uniform stretch with no relaxation, GPa": 316, "supercell": "128 sites, about 14 Å or more from their images"}, "traps": "In r²SCAN, a vacancy binds this guest by 3.17 eV. Such traps lower the effective diffusivity, but not the steady permeation by interstitials.", "values": {"migration barrier in all three dimensions, eV": {"static": {"r²SCAN": 0.67, "r²SCAN+rVV10": 0.68, "PBEsol": 0.66, "RPBE": 0.63}, "with zero-point energies": {"r²SCAN": 0.64, "r²SCAN+rVV10": 0.65, "PBEsol": 0.63, "RPBE": 0.61}}, "agreement": "r²SCAN, r²SCAN+rVV10, PBEsol and RPBE put the lowest static barrier from 0.63 to 0.68 eV, a spread of 7% of r²SCAN's value.", "diffusivity": {"log₁₀ D, with D in m²/s": {"100 °C": {"r²SCAN": -15.6, "r²SCAN+rVV10": -15.7, "PBEsol": -15.4, "RPBE": -15.1}, "400 °C": {"r²SCAN": -11.6, "r²SCAN+rVV10": -11.6, "PBEsol": -11.5, "RPBE": -11.3}, "800 °C": {"r²SCAN": -9.7, "r²SCAN+rVV10": -9.8, "PBEsol": -9.7, "RPBE": -9.6}}, "activation energy at 400 °C, eV": {"r²SCAN": 0.66, "r²SCAN+rVV10": 0.67, "PBEsol": 0.65, "RPBE": 0.63}, "log₁₀ D₀ at 400 °C, with D₀ in m²/s": {"r²SCAN": -6.6, "r²SCAN+rVV10": -6.6, "PBEsol": -6.6, "RPBE": -6.6}}, "log₁₀ of the permeability, in atoms m⁻¹ s⁻¹": {"under B₂H₆ and H₂": {"100 °C": {"r²SCAN": -5.8, "r²SCAN+rVV10": -5.1, "PBEsol": -3.7, "RPBE": -3.7}, "400 °C": {"r²SCAN": 9.2, "r²SCAN+rVV10": 9.6, "PBEsol": 10.3, "RPBE": 10.3}, "800 °C": {"r²SCAN": 16.2, "r²SCAN+rVV10": 16.5, "PBEsol": 16.9, "RPBE": 16.9}}}}, "the lowest form, in r²SCAN": {"form": "The guest lies 1.56 Å from the nearest site, which is one of W.", "guest's nearest atoms' distances, Å": {"W": [1.98, 1.98, 2.25, 2.25, 2.42, 2.48, 2.48]}, "guest's Bader charge, e": -1.0, "guest's Bader volume, Å³": 8.5, "quanta of the guest's vibrations, meV": [47, 71, 126], "relaxation volume, Å³": 8.4, "strain energy of the fixed cell, eV": 0.03, "atoms around the guest (x y z from it, Å)": "W -1.61 -0.98 -0.61; W 1.61 0.61 0.98; W -1.23 1.72 0.78; W 1.23 -0.78 -1.72; W 0.00 1.71 -1.71; W 1.26 -1.99 0.79; W -1.26 -0.79 1.99; W 1.30 3.09 0.82; W -1.30 -0.82 -3.09"}, "the highest saddle for travel in all three dimensions, in r²SCAN": {"on a hop in which": "the guest moves 1.57 Å", "form": "The guest lies 1.44 Å from the nearest site, which is one of W.", "guest's nearest atoms' distances, Å": {"W": [1.97, 2.11, 2.11, 2.22, 2.26]}, "guest's Bader charge, e": -0.9, "guest's Bader volume, Å³": 8.6, "quanta of the guest's vibrations across the path, meV": [68, 120], "relaxation volume, Å³": 9.1, "strain energy of the fixed cell, eV": 0.04, "atoms around the guest (x y z from it, Å)": "W -1.75 0.00 -0.90; W 1.50 -1.32 0.69; W 1.50 1.32 0.69; W -1.27 0.00 1.82; W 1.21 0.00 -1.91; W -1.24 2.49 0.57; W -1.24 -2.49 0.57; W -0.02 -2.52 -1.94; W -0.02 2.52 -1.94; W 1.31 0.00 3.16"}, "path": {"about": "These hops can be repeated without end, with any steps between forms that differ by under 0.35 Å, which are taken to have no barrier and aren't listed. Energies here are r²SCAN's with the quicker settings, which can be 0.1 eV or more off, over form A, which is the lowest. A form with no energy wasn't fully relaxed in DFT, and its shape may be a learned potential's.", "forms": {"A": {"energy, eV": 0.0, "form": "The guest lies 1.56 Å from the nearest site, which is one of W.", "guest's nearest atoms' distances, Å": {"W": [1.98, 1.98, 2.25, 2.25, 2.42, 2.48, 2.48]}}}, "hops": [{"from": "A", "to": "A", "top, eV": null, "note": "No saddle was shown to join these forms. The path is a learned potential's or a straight one, which DFT checked only by single points."}, {"from": "A", "to": "A", "in which": "the guest moves 1.57 Å", "top, eV": 0.67}]}, "run_times": ["a perfect crystal, relaxed in r²SCAN in VASP, 4 runs (1 to 12 atoms): 75 to 435 s each on 32 vCPUs (AMD EPYC, Intel Xeon).", "a perfect crystal, relaxed in PBEsol in VASP, 3 runs (1 to 12 atoms): 55 to 209 s each on 32 vCPUs (AMD EPYC, Intel Xeon).", "a perfect crystal, relaxed in RPBE in VASP, 3 runs (1 to 12 atoms): 168 to 324 s each on 32 vCPUs (AMD EPYC, Intel Xeon).", "a perfect crystal, relaxed in r²SCAN+rVV10 in VASP, 3 runs (1 to 12 atoms): 73 to 400 s each on 32 vCPUs (AMD EPYC, Intel Xeon).", "a reference gas, relaxed in r²SCAN in VASP, with its vibrations, 2 runs (2 to 8 atoms): 197 to 926 s each on 16 vCPUs (AMD EPYC).", "a reference gas, relaxed in PBEsol in VASP, with its vibrations, 2 runs (2 to 8 atoms): 195 to 347 s each on 16 vCPUs (AMD EPYC).", "a reference gas, relaxed in RPBE in VASP, with its vibrations, 2 runs (2 to 8 atoms): 90 to 338 s each on 16 vCPUs (AMD EPYC).", "a reference gas, relaxed in r²SCAN+rVV10 in VASP, with its vibrations, 2 runs (2 to 8 atoms): 550 to 2,376 s each on 16 vCPUs (AMD EPYC).", "single points in r²SCAN and r²SCAN+rVV10 in VASP, with Bader charges by critic2, and r²SCAN's levels on the fine mesh, 3 runs (128 to 129 atoms): 5,396 to 10,412 s each on 32 vCPUs (AMD EPYC, Intel Xeon).", "a PBEsol single point in VASP, on the coarse mesh, 3 runs (128 to 129 atoms): 1,804 to 2,574 s each on 16 vCPUs (AMD EPYC).", "a RPBE single point in VASP, on the coarse mesh, 3 runs (128 to 129 atoms): 1,771 to 2,218 s each on 16 vCPUs (AMD EPYC).", "a search for forms and paths with the learned potential PET-OMat-S 1.0, which only proposes structures (129 atoms): 246 s on 8 vCPUs (Intel Xeon).", "a search for forms and paths with the learned potential PET-MAD-S 1.6, which only proposes structures (129 atoms): 725 s on 8 vCPUs (Intel Xeon).", "the choice of the next runs, with any further paths from the learned potential PET-OMat-S 1.0, 3 runs: 2 to 3 s each on 4 vCPUs (AMD EPYC).", "a r²SCAN single point in VASP, to screen a proposed structure, 5 runs (129 atoms): 1,724 to 4,728 s each on 16 vCPUs (AMD EPYC, Intel Xeon).", "a r²SCAN relaxation in VASP, with the guest's force constants (129 atoms): 6,176 s on 32 vCPUs (AMD EPYC).", "a r²SCAN search for a saddle in VASP, with the guest's force constants and a descent to its ends (129 atoms): 14,567 s on 32 vCPUs (AMD EPYC).", "PBEsol single points in VASP, with and without spin, 2 runs (129 atoms): 5,398 to 6,142 s each on 16 vCPUs (AMD EPYC)."]}